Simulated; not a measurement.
{"material": "amorphous Sb₁₃Ge₉S₅₅.₄Te₂₂.₆", "family": "chalcogenide glasses", "design": {"Ge": 9, "As": 0, "Sb": 13, "Si": 0, "Ga": 0, "chalcogens": {"S": 71, "Te": 29}}, "nominal_atomic_percent": {"Sb": 13, "Ge": 9, "S": 55.38, "Te": 22.62}, "method": "One small cell of this glass. Two learned potentials were used, both NEPs fitted to r²SCAN-D3. The second is the first, fitted further with 1,739 structures of Sb with S, Se or Te. The second quenched this cell from the melt, at the density of its own larger glasses. The first's quench, which is also among the runs, only gave the glass's own record its density. r²SCAN-D3 in the DFT code relaxed the atoms without spin, with the volume held, and HSE06 was run on the result. A gap lies between a cell's highest filled and lowest empty levels at Γ. The gap without tail states leaves about four orbitals per hundred atoms out of each band. The formation energy is from the elements' crystals, with no correction. The quench is many orders of magnitude faster than any real melt's, and the glass has no hydrogen or pores, so a deposited film may be denser or lighter. This composition may crystallise or unmix when it is really melted. The potentials' structures are approximate, which can leave the gaps a little too narrow, and the second's haven't been compared with measurements.", "check_against_measurements": "None of these values has been checked against measurements.", "atoms_in_the_cell": {"Ge": 7, "S": 44, "Sb": 10, "Te": 18}, "shows_crystalline_order": false, "formation_energy_ev_per_atom": -0.104, "r2scan_gap_ev": null, "r2scan_gap_without_tail_states_ev": 1.675, "hse06_gap_ev": null, "hse06_gap_without_tail_states_ev": 2.18, "relaxation": {"converged": true, "largest_force_left_ev_per_angstrom": 0.056}, "structure_from_the_learned_potential": {"cubic_cell_side_angstrom": 13.34, "positions_angstrom": {"Ge": [[12.56, 10.883, 12.167], [9.913, 3.166, 9.084], [8.086, 1.579, 11.502], [11.411, 11.196, 2.015], [13.273, 0.756, 2.364], [0.143, 2.766, 0.191], [9.592, 8.233, 2.615]], "S": [[7.832, 4.371, 2.908], [0.668, 6.27, 8.035], [11.533, 9.212, 3.058], [12.241, 11.531, 6.072], [8.15, 4.924, 6.947], [0.31, 2.454, 11.31], [5.039, 11.204, 0.951], [7.552, 11.417, 7.801], [1.679, 3.911, 10.825], [10.074, 12.611, 3.082], [7.685, 13.072, 12.696], [0.2, 11.867, 2.296], [6.079, 1.81, 10.54], [2.484, 8.924, 2.263], [10.678, 11.363, 13.269], [9.778, 1.163, 10.092], [0.572, 12.523, 12.002], [9.91, 6.452, 1.29], [11.103, 2.975, 7.209], [10.733, 7.426, 13.043], [1.729, 1.748, 1.421], [6.606, 0.622, 4.518], [11.098, 12.519, 7.461], [0.536, 6.431, 4.313], [2.404, 5.787, 4.867], [8.252, 9.571, 1.477], [4.421, 0.084, 7.534], [3.886, 4.643, 7.943], [3.344, 1.815, 4.596], [5.059, 11.628, 10.653], [5.401, 2.244, 1.142], [0.188, 9.069, 13.022], [0.065, 9.509, 9.291], [10.955, 4.633, 10.411], [0.094, 4.958, 0.601], [11.729, 1.605, 0.991], [3.529, 8.72, 12.126], [8.514, 3.286, 12.85], [4.014, 11.5, 4.416], [8.524, 7.443, 4.407], [7.806, 3.809, 8.65], [11.708, 10.264, 10.16], [12.852, 1.378, 4.461], [7.111, 9.793, 6.64]], "Sb": [[5.694, 9.835, 12.214], [7.769, 2.16, 1.63], [4.725, 9.679, 2.937], [5.26, 0.214, 12.261], [0.886, 13.029, 5.66], [4.583, 0.262, 3.092], [13.103, 7.739, 6.293], [2.277, 10.309, 0.215], [5.287, 2.004, 6.113], [1.652, 4.387, 6.804]], "Te": [[4.192, 5.86, 1.932], [0.94, 5.982, 11.943], [8.891, 12.93, 6.439], [6.25, 6.206, 0.122], [0.67, 1.154, 8.103], [7.976, 11.307, 3.195], [6.258, 7.328, 9.437], [5.018, 5.484, 11.111], [1.815, 11.222, 9.563], [9.305, 8.813, 6.202], [4.817, 6.68, 7.061], [8.88, 7.604, 11.377], [3.232, 1.389, 9.172], [10.568, 6.743, 9.292], [3.595, 9.756, 7.959], [5.747, 4.795, 4.012], [9.435, 3.454, 5.496], [1.991, 9.47, 5.78]]}}, "structure_relaxed_by_dft": {"cubic_cell_side_angstrom": 13.34, "positions_angstrom": {"Ge": [[12.734, 10.986, 12.248], [9.761, 3.095, 9.087], [8.091, 1.624, 11.591], [11.473, 11.554, 2.082], [13.213, 1.291, 2.691], [0.2, 3.23, 0.464], [9.951, 8.324, 2.652]], "S": [[7.554, 4.231, 2.941], [0.457, 6.059, 8.055], [11.788, 9.561, 3.037], [12.023, 11.5, 6.297], [8.107, 4.468, 6.505], [0.416, 2.608, 11.649], [5.471, 11.691, 1.549], [7.349, 10.849, 7.498], [1.79, 4.043, 11.083], [9.851, 12.825, 2.911], [7.676, 13.169, 12.862], [0.216, 12.406, 2.412], [6.046, 1.953, 10.699], [3.03, 8.91, 1.953], [10.923, 11.75, 13.267], [9.641, 1.094, 10.089], [0.988, 12.416, 11.764], [10.395, 6.667, 1.196], [11.129, 3.133, 7.325], [10.929, 7.816, 12.923], [1.679, 2.336, 1.893], [6.243, 0.684, 4.341], [10.74, 12.564, 7.503], [12.823, 5.887, 4.593], [1.491, 5.449, 4.588], [8.298, 9.578, 1.906], [4.58, 13.2, 7.733], [4.108, 5.096, 7.179], [2.888, 1.793, 5.127], [5.711, 11.683, 10.346], [5.328, 2.097, 1.079], [0.358, 9.405, 0.107], [0.335, 9.418, 9.557], [10.778, 4.427, 10.54], [0.529, 5.431, 0.604], [11.704, 2.234, 1.358], [3.26, 9.376, 11.697], [8.626, 3.265, 12.946], [3.723, 11.503, 4.57], [9.548, 7.087, 4.527], [7.679, 3.544, 8.286], [11.987, 10.343, 10.211], [12.763, 1.584, 4.839], [7.269, 9.299, 6.181]], "Sb": [[5.729, 9.738, 11.768], [7.693, 2.016, 1.581], [4.939, 9.933, 3.189], [5.295, 0.114, 12.163], [0.723, 12.933, 5.622], [4.228, 0.107, 3.017], [12.768, 7.525, 6.435], [2.404, 10.734, 0.358], [5.025, 1.801, 6.206], [1.743, 4.311, 6.767]], "Te": [[4.272, 6.277, 1.843], [0.576, 6.065, 11.604], [8.534, 12.852, 6.531], [6.296, 6.195, 0.037], [0.707, 0.12, 8.45], [8.462, 11.083, 3.907], [6.107, 7.941, 9.601], [5.194, 5.664, 10.889], [2.272, 10.956, 9.644], [9.681, 8.561, 6.409], [4.841, 6.188, 5.143], [8.995, 7.82, 11.343], [3.186, 1.243, 9.082], [10.325, 6.485, 9.356], [3.258, 8.953, 7.72], [5.217, 3.987, 3.355], [9.598, 2.881, 5.466], [1.546, 9.233, 5.622]]}}, "notes_on_the_results": {"why_null": "Values of r2scan_gap_ev and hse06_gap_ev that aren't known to be sound are left out."}, "run_times": ["the first learned potential's quench at 0.5 K/ps in LAMMPS, 4 melts to a run, 4 runs (399 to 401 atoms): 4,825 to 6,165 s each on 4 vCPUs (AMD EPYC, Intel Xeon).", "the second learned potential's quench at 0.5 K/ps in LAMMPS, 16 melts to a run: 5,559 s on 16 vCPUs (AMD EPYC).", "the second learned potential's quench of small cells in LAMMPS, 6 cells to a run: 138 s on 8 vCPUs (AMD EPYC).", "r²SCAN-D3 relaxation of the atoms in the DFT code, 6 cells to a run: 612 s on 16 vCPUs (Intel Xeon).", "HSE06 single point, 6 cells to a run: 339 s on 16 vCPUs (Intel Xeon).", "r²SCAN-D3 single point, 6 cells to a run: 95 s on 16 vCPUs (Intel Xeon)."]}